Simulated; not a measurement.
{"formula": "CsZrPS5", "space_group": "P-1", "property": "Bader charges", "method": {"name": "r²SCAN+rVV10, with Bader's analysis of the density", "program": "our DFT code", "known_error": "In our tests on over 100 crystals, our DFT code's and VASP's mean charges of an element differed by 0.01 e in the median, and by about 0.3 e at most, in perchlorates, where our DFT code's match a calculation with all the electrons."}, "notes": ["Sites are numbered by element in the order of the structure's list, and are given only where an element's atoms differ by 0.05 e or more.", "A Bader charge is not an oxidation state: in a salt it's usually smaller, and in an alloy it also counts how the atoms share the space.", "Our own script averages the atoms' charges, and gives any maximum of the density on a bond between two like atoms of a non-metal or metalloid to those atoms.", "The remaining notes are on the crystal's structure and ground state.", "The gap in r²SCAN+rVV10 is typically 20 to 30% too narrow, by our tests."], "caution": "The crystal's structure or ground state is in some doubt; see the notes after the results.", "values": {"mean_charges_e": {"Cs": 0.83, "Zr": 2.17, "P": 1.65, "S": -0.93}, "charges_of_unlike_sites_e": {"S1": -0.92, "S2": -1.05, "S3": -0.98, "S4": -0.87, "S5": -0.84}, "mean_basin_volumes_Å3": {"Cs": 37.0, "Zr": 12.7, "P": 10.0, "S": 32.2}}, "structure": {"cell": {"a": 6.633, "b": 7.526, "c": 9.255, "alpha": 104.8, "beta": 97.99, "gamma": 91.69}, "sites": [["Cs", "2i", 0.2369, 0.1729, 0.4858], ["Zr", "2i", -0.002, 0.2271, 0.0012], ["P", "2i", 0.2187, 0.5916, 0.2707], ["S", "2i", 0.0919, 0.446, 0.8227], ["S", "2i", 0.1667, 0.9647, 0.8658], ["S", "2i", 0.2587, 0.6662, 0.4939], ["S", "2i", 0.3388, 0.7857, 0.1784], ["S", "2i", 0.3361, 0.3458, 0.1766]], "relaxed_in": "r²SCAN+rVV10", "starting_structure": "a guess, made by putting other elements into another crystal's structure, and relaxing or resizing it with learned potentials"}, "ground_state": {"method": "r²SCAN+rVV10", "program": "our DFT code", "energy_above_hull_meV_per_atom": 0, "magnetic_order": "none"}, "notes_on_the_results": {"notes": ["The remaining notes are on the crystal's structure and ground state.", "The crystal's relaxation moved far from the starting structure."]}, "run_times": {"this_property": ["Our DFT code, r²SCAN+rVV10 single point with Bader charges (16 atoms, 96 k-points): 15 s on 16 vCPUs (AMD EPYC)."]}}